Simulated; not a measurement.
{"subject": "The ideal tensile strength of the (0001) twin boundary of TaN (WC type)", "series": ["Tensile strength of grain boundaries in TaN (WC type): twins by 180° about the boundary's normal", "Tensile strength of the (0001) twin boundary in WC type crystals"], "method": "Plane-wave PAW DFT in VASP 6.6.1 (our patched build, which its runs name), at 0 K, without vibrations or spin–orbit coupling. A periodic bicrystal is stretched along its boundaries' normal, with its width held at the bulk's and no shear strain, and its atoms are relaxed at each step. The strength is the highest normal stress on that path. r²SCAN, PBEsol and RPBE each have a path of their own, on their own lattice and with their own random shaking. The cell is too small for a crack or a dislocation to start locally, so this is an ideal strength, far above a real one. The cell has 16 sites, is 2.9 Å across at its narrowest, and has two equivalent boundaries about 11 Å apart. Their starting form was proposed by a search on potentials, relaxed by DFT in our DFT code, and scaled to VASP's lattice. Strains count from that clean cell's height. The steps are of 3% strain, until the stress has fallen by a fifth, or for three steps after its highest. A bicrystal goes on past such a fall while it has slid more than it has opened, and for up to six steps after its highest while its stress is rising again. Two more, of 1.5% and 0.75%, then start from the highest point so far, and from any earlier peak that it fell a fifth from. Each step's start is shaken by 0.02 Å, and relaxed without symmetry, by an optimiser of ours, to 0.008 eV/Å, or until its stress is 30% under the highest. So a stress that is marked as not fully relaxed shows only where we stopped, and might have fallen to nothing. No test for saddles follows, and the highest point usually lies slightly past an instability. The perfect crystal is stretched along the same direction, but unshaken and in its smallest cell, so no slip or longer wave can lower its strength. The datasets are N and Ta_pv, the cutoff is 520 eV, and the Gaussian smearing is 0.15 eV. The bicrystal's mesh is 11×11×1. Stresses are corrected for the basis's own (Pulay) stress, which was found from the bulk's energies, and is +0.2 GPa in r²SCAN. The k-points that are listed for the lattice's runs are counted before the crystal's symmetry reduced them. The paths have no spin. r²SCAN's highest point is also solved from a start with parallel moments on its transition metals, though a rough first run in PBEsol can remove weak ones.", "known_errors": "In our tests, other shaking and a finer k-mesh changed 15 strengths of six boundaries by a median 2%, but one by over 10% (Cu with Bi), and moved Cu's stresses before the peak by up to 9% of its strength, and Al's by about 5%. Merely rerunning an Ir boundary that rearranges changed its strength by up to 12%. Doubling the cell's narrow side lowered the strength of Mo's Σ5 (310) by 11%, and made the Σ3 (111) of Mo and W give way sooner too, but didn't change that of NiAl's Σ5 (310). A second code, our DFT code, with the unstretched cell's height and shear relaxed, gave seven r²SCAN strengths from 5% lower to 0.5% higher. ", "lab_check": "Ideal strengths of grain boundaries have no lab check, as real ones fail from flaws at far lower stresses.", "the_perfect_crystal": {"strain_percent_and_stress_GPa": {"r²SCAN": [[0.0, -0.1], [3.0, 23.4], [6.0, 43.1], [9.0, 59.6], [12.0, 73.5], [15.0, 85.0], [18.0, 94.4], [21.0, 101.9], [24.0, 107.7], [27.0, 111.9], [30.0, 114.6], [33.0, 115.2], [33.75, 115.0], [34.5, 114.7], [36.0, 113.8], [39.0, 110.3], [42.0, 105.5]], "PBEsol": [[0.0, 0.2], [3.0, 23.6], [6.0, 43.0], [9.0, 59.2], [12.0, 72.7], [15.0, 83.9], [18.0, 92.9], [21.0, 100.1], [24.0, 105.6], [27.0, 109.7], [30.0, 112.3], [33.0, 112.9], [33.75, 112.7], [34.5, 112.4], [36.0, 111.5], [39.0, 108.2], [42.0, 103.6]], "RPBE": [[0.0, -0.2], [3.0, 21.0], [6.0, 38.6], [9.0, 53.3], [12.0, 65.5], [15.0, 75.6], [18.0, 83.7], [21.0, 90.1], [24.0, 95.0], [27.0, 98.5], [30.0, 100.6], [33.0, 100.7], [33.75, 100.5], [34.5, 100.1], [36.0, 99.1], [39.0, 95.8], [42.0, 91.3]]}, "strength_GPa": {"r²SCAN": 115.2, "PBEsol": 112.9, "RPBE": 100.7}, "r²SCAN_at_the_highest_stress": {"mean_sideways_stress_GPa": 9.4, "shear_stress_on_the_plane_GPa": 0.0}}, "the_boundary": {"strain_percent_and_stress_GPa": {"r²SCAN": [[0.0, -0.2], [3.0, 22.3], [6.0, 41.5], [9.0, 57.8], [12.0, 71.4], [15.0, 82.9], [18.0, 83.6], [18.75, 82.9], [19.5, 82.1], [21.0, 56.9, "not fully relaxed"]], "PBEsol": [[0.0, 0.9], [3.0, 23.1], [6.0, 42.0], [9.0, 57.8], [12.0, 71.0], [15.0, 82.0], [18.0, 85.4], [18.75, 84.7], [19.5, 83.7], [21.0, 57.9, "not fully relaxed"]], "RPBE": [[0.0, 0.1], [3.0, 20.3], [6.0, 37.4], [9.0, 51.8], [12.0, 63.8], [15.0, 73.7], [16.5, 74.3], [17.25, 73.7], [18.0, 72.9], [21.0, 48.4, "not fully relaxed"]]}, "strength_GPa": {"r²SCAN": 83.6, "PBEsol": 85.4, "RPBE": 74.3}, "r²SCAN_at_the_highest_stress": {"mean_sideways_stress_GPa": 10.3, "shear_stress_on_the_plane_GPa": 0.0}, "r²SCAN_structures": {"most_stretched_bond": {"atoms": "N–Ta", "length_A": {"at_0_percent": 2.21, "at_the_highest_stress": 2.51}, "its_nearer_atom_from_a_boundary_A": 0.0}, "roomiest_hole": {"at_0_percent": {"radius_to_the_nearest_nucleus_A": 1.8, "that_atom's_first_distance_from_a_boundary_A": 4}, "at_the_highest_stress": {"radius_to_the_nearest_nucleus_A": 1.9, "that_atom's_first_distance_from_a_boundary_A": 1}, "at_21_percent_not_fully_relaxed": {"radius_to_the_nearest_nucleus_A": 2.3, "that_atom's_first_distance_from_a_boundary_A": 4}}, "largest_sideways_slip_between_neighbours_A": {"at_the_highest_stress": 0.0, "at_21_percent_not_fully_relaxed": 0.1}}}, "result": {"strength_GPa": {"r²SCAN": 83.6, "PBEsol": 85.4, "RPBE": 74.3}, "change_from_the_perfect_crystal_percent": {"r²SCAN": -27.5, "PBEsol": -24.3, "RPBE": -26.3}, "agreement": "The methods span 13% of the highest strength. In r²SCAN, PBEsol and RPBE it's weaker than the perfect crystal."}, "structure": {"about": "The bicrystal at its highest stress, relaxed in r²SCAN, in Cartesian Å. Its boundaries began near 0.5 and 0.0 of its height.", "cell": [[2.941, 0.0, 0.0], [-1.47, 2.547, 0.0], [0.0, 0.0, 27.108]], "atoms": ["N 0.75 1.27 0.08", "Ta -0.73 2.12 1.61", "N 0.74 1.27 3.48", "Ta -0.73 2.11 5.00", "N 0.74 1.27 6.87", "Ta -0.73 2.11 8.39", "N 0.74 1.27 10.26", "Ta -0.73 2.11 11.78", "N 0.75 1.26 13.63", "Ta 2.22 0.41 15.17", "N 0.75 1.26 17.03", "Ta 2.22 0.42 18.55", "N 0.75 1.27 20.42", "Ta 2.22 0.42 21.94", "N 0.75 1.27 23.82", "Ta 2.22 0.42 25.33"]}, "run_times": ["r²SCAN stresses of the perfect crystal, for its lattice, in VASP (2 atoms): 253 s on 16 vCPUs (Intel Xeon).", "PBEsol stresses of the perfect crystal, for its lattice, in VASP (2 atoms): 77 s on 16 vCPUs (AMD EPYC).", "RPBE stresses of the perfect crystal, for its lattice, in VASP (2 atoms): 117 s on 16 vCPUs (AMD EPYC).", "r²SCAN relaxation in VASP, 10 runs (16 atoms): 313 to 1,440 s each on 32 vCPUs (AMD EPYC, Intel Xeon).", "r²SCAN single point from other starting moments in VASP (16 atoms): 417 s on 32 vCPUs (Intel Xeon).", "PBEsol relaxation in VASP, 10 runs (16 atoms): 166 to 861 s each on 32 vCPUs (AMD EPYC, Intel Xeon).", "RPBE relaxation in VASP, 10 runs (16 atoms): 149 to 749 s each on 32 vCPUs (AMD EPYC, Intel Xeon).", "r²SCAN relaxation in VASP, 17 runs (2 atoms): 114 to 246 s each on 16 vCPUs (AMD EPYC, Intel Xeon).", "r²SCAN single point from other starting moments in VASP (2 atoms): 299 s on 16 vCPUs (AMD EPYC).", "PBEsol relaxation in VASP, 17 runs (2 atoms): 35 to 66 s each on 16 vCPUs (AMD EPYC, Intel Xeon).", "RPBE relaxation in VASP, 17 runs (2 atoms): 37 to 88 s each on 16 vCPUs (AMD EPYC, Intel Xeon)."]}